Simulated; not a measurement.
{"formula": "Mn11Si5", "space_group": "Pm-3m", "property": "magnetocrystalline anisotropy and orbital moments", "method": {"name": "r²SCAN with spin–orbit coupling, by second variation with a local stand-in for r²SCAN's exchange–correlation kernel in the spins' response", "program": "dft", "known_error": "We haven't tested its orbital moments against measurements."}, "notes": ["Orbital moments are means over a site's atoms, within atomic spheres, in second variation, and positive where parallel to the atom's spin.", "The finest k-mesh has 256 points, with 105 empty bands and a smearing of 0.1 eV.", "The remaining notes are on the crystal's structure and ground state.", "r²SCAN can give a metal moments that are too large, or that the real one lacks, and can choose the wrong order.", "r²SCAN's large moments on Mn made several metals' volumes over 5% too large in our tests."], "structure": {"cell": {"a": 5.622}, "sites": [["Mn", "3c", 0, 0.5, 0.5], ["Mn", "8g", 0.2461, 0.2461, 0.2461], ["Si", "1a", 0, 0, 0], ["Si", "1b", 0.5, 0.5, 0.5], ["Si", "3d", 0.5, 0, 0]], "relaxed_in": "r²SCAN", "starting_structure": "a guess, made by putting other elements into another crystal's structure, and relaxing or resizing it with learned potentials"}, "values": {"anisotropy_constant_MJ_per_m3": null, "spin_magnetisation_T": 0.07, "orbital_moments_μB": {"spins along a": {"Mn1": 0.005, "Mn2": 0.019}}}, "ground_state": {"method": "r²SCAN", "program": "dft", "energy_above_hull_meV_per_atom": 129, "magnetic_order": "ferrimagnetic"}, "notes_on_the_results": {"notes": ["In the calculated order, spins are opposed in all of the Mn1–Mn2 pairs at 2.45 Å and in none of the Mn2–Mn2 pairs at 2.77 Å. An element's sites are numbered as they come in the structure. The real crystal's pattern can be another.", "Spin–orbit coupling is added to the collinear state by second variation. In r²SCAN the spin moments within atomic spheres are Mn1 3.02, Mn2 −1.05, Si1 0.09, Si2 0.06, Si3 0.07 μB.", "The crystal and its order are cubic, so to second order in the coupling no direction is favoured. The fourth-order constant that is left isn't calculated. In a metal it is usually some hundredths of a MJ/m³, but can be much more where an atom has a large orbital moment."]}, "run_times": {"this_property": ["r²SCAN single point with force-theorem magnetic anisotropy (16 atoms, 256 k-points, spin-polarised): 60 s on 4 vCPUs (AMD EPYC)."]}}